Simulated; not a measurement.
{"series": "Pairs of Li on a site of Zn with a defect on a site of Zn in wurtzite ZnO, at the charge 0", "what_changes": "the partner", "about": "These values are gathered from the members' own records, and the series may have further members that aren't given here. A pair of members is compared in the methods that have both. The methods disagree on it if two put it in opposite orders, each by more than any stated margin, and it's otherwise too close to tell if one is within that margin. Signs are counted likewise. A percentage is null where the mean size is within the margin. Agreement between methods doesn't show that they're right.", "quantities": [{"quantity": "the relaxation volume, in Å³", "methods_and_checks": ["Plane-wave PAW DFT, from supercells' stresses, with each method on its own lattice. Against measurements, and as a share of their mean size, HSE06 missed the volumes of 12 dopants in Si, Ge, GaAs and diamond by 20% on average, the pressure shifts of 16 levels in Si, Ge, GaAs and InP by 19%, and the traceless dipoles of 6 defects in Si and diamond by 26%, with every clear sign right. Most of those levels' shifts are largely the band's own. No other host was checked, and so no oxide or nitride."], "members": [{"member": "Ag on a site of Zn", "HSE06": 4.0, "DD-r²SCAN": 3.9, "r²SCAN": 2.7}, {"member": "Al on a site of Zn", "HSE06": -6.8, "DD-r²SCAN": -6.6, "r²SCAN": -6.7}, {"member": "Cu on a site of Zn", "HSE06": -3.3, "DD-r²SCAN": -3.5, "r²SCAN": -4.3}, {"member": "Ga on a site of Zn", "HSE06": -3.8, "DD-r²SCAN": -3.8, "r²SCAN": -3.7}, {"member": "In on a site of Zn", "HSE06": 3.4, "DD-r²SCAN": 3.2, "r²SCAN": 3.4}, {"member": "Li on a site of Zn", "HSE06": 2.5, "DD-r²SCAN": 2.0, "r²SCAN": 1.9, "HSEsol": 2.3}], "agreement": {"margin": 0.7, "all methods": {"on_each_member's_sign": {"agree": 6, "disagree": 0}, "on_each_pair's_order": {"agree": 13, "disagree": 0, "too_close_to_tell": 2}}, "DD-r²SCAN against HSE06": {"on_each_member's_sign": {"agree": 6, "disagree": 0}, "on_each_pair's_order": {"agree": 13, "disagree": 0, "too_close_to_tell": 2}, "mean_difference": -0.133, "mean_absolute_difference_as_percent_of_the_mean_size": 5.0, "mean_absolute_difference_in_changes_between_members_as_percent_of_their_mean_size": 5.2}, "r²SCAN against HSE06": {"on_each_member's_sign": {"agree": 6, "disagree": 0}, "on_each_pair's_order": {"agree": 13, "disagree": 0, "too_close_to_tell": 2}, "mean_difference": -0.45, "mean_absolute_difference_as_percent_of_the_mean_size": 13.0, "mean_absolute_difference_in_changes_between_members_as_percent_of_their_mean_size": 13.4}}}]}